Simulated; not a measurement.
{"formula": "La3AuSnS7", "space_group": "P6_3", "property": "Raman spectrum", "method": {"name": "harmonic modes at Γ, from force constants, Born charges and Raman tensors by perturbation theory in r²SCAN, with Placzek's formula for a powder's areas at 532 nm and 300 K, off resonance", "program": "The DFT code, with our own scripts for the modes, their symmetries and their areas", "known_error": "In our tests on 40 insulators, half of 110 measured Raman lines were met within 1.4%, and nine in ten within 7%; the line of largest area was the one that is measured strongest in 8 of 10 crystals (whose spectra we took from memory), and no efficiency was set against a measured one."}, "notes": ["Strongest means of largest area. Widths aren't calculated, and a narrow line may stand taller.", "Only a few kinds of bond are examined in naming a mode's motion, so it may also stretch others.", "Stability away from Γ wasn't calculated.", "The values leave out spin–orbit coupling.", "The remaining notes are on the crystal's structure and ground state.", "The gap in r²SCAN is typically 20 to 30% too narrow, by our tests."], "caution": "Some of these results are doubtful; see the notes after them.", "structure": {"cell": {"a": 10.453, "c": 6.091}, "sites": [["La", "6c", 0.1312, 0.3579, 0], ["Au", "2a", 0, 0, 0.0366], ["Sn", "2b", "1/3", "2/3", 0.4216], ["S", "2b", "1/3", "2/3", 0.8089], ["S", "6c", 0.0947, 0.5776, 0.2548], ["S", "6c", 0.0996, 0.2656, 0.523]], "relaxed_in": "r²SCAN", "starting_structure": "a guess, made by putting other elements into another crystal's structure, and relaxing or resizing it with learned potentials"}, "values": {"lines_allowed_by_symmetry": 34, "strongest_line_cm-1": 340, "strongest_line_percent_of_area": 39, "strongest_line_efficiency_1e-9_per_cm_per_sr": 2100, "total_efficiency_1e-9_per_cm_per_sr": 5400, "lines": [{"frequency_cm-1": 42, "symmetry": "A", "area_percent_of_strongest": null, "kinetic_energy_and_motion": "Au 53%, La 34%"}, {"frequency_cm-1": 53, "symmetry": "A", "area_percent_of_strongest": "<1", "kinetic_energy_and_motion": "La 67%, Au 22%"}, {"frequency_cm-1": 61, "symmetry": "E2", "area_percent_of_strongest": "<1", "kinetic_energy_and_motion": "Au 80%"}, {"frequency_cm-1": 64, "symmetry": "E1", "area_percent_of_strongest": "<1", "kinetic_energy_and_motion": "Au 60%"}, {"frequency_cm-1": 74, "symmetry": "E2", "area_percent_of_strongest": 3, "kinetic_energy_and_motion": "Sn 55%, La 22%, S 18%"}, {"frequency_cm-1": 74, "symmetry": "E1", "area_percent_of_strongest": "<1", "kinetic_energy_and_motion": "La 81%"}, {"frequency_cm-1": 83, "symmetry": "E2", "area_percent_of_strongest": "<1", "kinetic_energy_and_motion": "La 86%"}, {"frequency_cm-1": 90, "symmetry": "E1", "area_percent_of_strongest": "<1", "kinetic_energy_and_motion": "La 46%, Sn 37%, S 16%"}, {"frequency_cm-1": 94, "symmetry": "E2", "area_percent_of_strongest": "<1", "kinetic_energy_and_motion": "La 85%"}, {"frequency_cm-1": 110, "symmetry": "A", "area_percent_of_strongest": 6, "kinetic_energy_and_motion": "Sn 44%, La 29%, S 27%"}, {"frequency_cm-1": 114, "symmetry": "E2", "area_percent_of_strongest": 3, "kinetic_energy_and_motion": "La 75%"}, {"frequency_cm-1": 115, "symmetry": "E1", "area_percent_of_strongest": 5, "kinetic_energy_and_motion": "La 80%"}, {"frequency_cm-1": 150, "symmetry": "A", "area_percent_of_strongest": 7, "kinetic_energy_and_motion": "La 61%, S 37%"}, {"frequency_cm-1": 152, "symmetry": "E1", "area_percent_of_strongest": 25, "kinetic_energy_and_motion": "S 89%"}, {"frequency_cm-1": 165, "symmetry": "A", "area_percent_of_strongest": 8, "kinetic_energy_and_motion": "S 48%, La 48%"}, {"frequency_cm-1": 167, "symmetry": "E2", "area_percent_of_strongest": 1, "kinetic_energy_and_motion": "S 93%"}, {"frequency_cm-1": 177, "symmetry": "E1", "area_percent_of_strongest": 15, "kinetic_energy_and_motion": "S 94%"}, {"frequency_cm-1": 178, "symmetry": "A", "area_percent_of_strongest": "<1", "kinetic_energy_and_motion": "S 83%"}, {"frequency_cm-1": 179, "symmetry": "E2", "area_percent_of_strongest": 2, "kinetic_energy_and_motion": "S 96%"}, {"frequency_cm-1": 182, "symmetry": "E1", "area_percent_of_strongest": 11, "kinetic_energy_and_motion": "S 86%"}, {"frequency_cm-1": 187, "symmetry": "E2", "area_percent_of_strongest": 4, "kinetic_energy_and_motion": "S 93%"}, {"frequency_cm-1": 198, "symmetry": "A", "area_percent_of_strongest": 2, "kinetic_energy_and_motion": "S 88%"}, {"frequency_cm-1": 201, "symmetry": "E1", "area_percent_of_strongest": 5, "kinetic_energy_and_motion": "S 90%"}, {"frequency_cm-1": 212, "symmetry": "E2", "area_percent_of_strongest": 2, "kinetic_energy_and_motion": "S 97%"}, {"frequency_cm-1": 221, "symmetry": "A", "area_percent_of_strongest": 3, "kinetic_energy_and_motion": "S 92%"}, {"frequency_cm-1": 236, "symmetry": "E2", "area_percent_of_strongest": 2, "kinetic_energy_and_motion": "S 93%"}, {"frequency_cm-1": 263, "symmetry": "E1", "area_percent_of_strongest": 2, "kinetic_energy_and_motion": "S 97%"}, {"frequency_cm-1": 284, "symmetry": "E1", "area_percent_of_strongest": 1, "kinetic_energy_and_motion": "S 92%; stretches Au–S"}, {"frequency_cm-1": 286, "symmetry": "E2", "area_percent_of_strongest": 10, "kinetic_energy_and_motion": "S 93%; stretches Au–S"}, {"frequency_cm-1": 290, "symmetry": "A", "area_percent_of_strongest": 9, "kinetic_energy_and_motion": "S 99%; stretches Au–S"}, {"frequency_cm-1": 340, "symmetry": "E1", "area_percent_of_strongest": 12, "kinetic_energy_and_motion": "S 82%, Sn 18%; stretches Sn–S"}, {"frequency_cm-1": 340, "symmetry": "A", "area_percent_of_strongest": 100, "kinetic_energy_and_motion": "S 99%; stretches Sn–S"}, {"frequency_cm-1": 350, "symmetry": "E2", "area_percent_of_strongest": 5, "kinetic_energy_and_motion": "S 80%, Sn 19%; stretches Sn–S"}, {"frequency_cm-1": 386, "symmetry": "A", "area_percent_of_strongest": 9, "kinetic_energy_and_motion": "S 82%, Sn 18%; stretches Sn–S"}], "optical_modes_by_where_symmetry_allows_them": {"Raman": "12E2", "Raman and infrared": "11A + 11E1", "neither Raman nor infrared": "12B"}, "mean_electronic_permittivity": 7.06}, "ground_state": {"method": "r²SCAN", "program": "dft", "energy_above_hull_meV_per_atom": 0, "magnetic_order": "none"}, "notes_on_the_results": {"notes": ["Its lines under 50 cm⁻¹ aren't counted among the strongest, in the shares or in the efficiencies. They lie close to the laser's own line, and their areas go nearly as the inverse square of an unsure frequency. As calculated, and in percent of the strongest line above 50 cm⁻¹, the area is 2 at 42 cm⁻¹.", "In the vibration at 340 cm⁻¹, with the largest move of an atom taken as 0.1 Å, the first-order changes of length include +0.06 to +0.10 Å for Sn–S (2.36 to 2.41 Å long, and changing most at 2.41) and −0.06 to +0.01 Å for La–S (2.93 to 3.30 Å long, and changing most at 3.14).", "For the three strongest lines above 50 cm⁻¹, the sites with at least 15% of the kinetic energy are: S2 (84%) in the A line at 340 cm⁻¹; S3 (80%) in the E1 line at 152 cm⁻¹; S1 (66%) and S2 (22%) in the E1 line at 177 cm⁻¹. An element's sites are numbered in the structure's order.", "With a least direct gap of only 2.26 eV in r²SCAN, the Raman strengths are rough, and in our test a gap of 1.2 eV gave ZnO the wrong strongest line. They grow fast as a gap narrows, so any error in the gap shows in them, and a laser of 2.33 eV that is near the real gap, or above it, gives other strengths, by resonance.", "Polar modes are given at their transverse frequencies, with only the Raman area that is scattered within about 15 cm⁻¹ of those. Their longitudinal and oblique waves scatter at other frequencies, up to 396 cm⁻¹, and are left out of the lines, the total and the shares."]}, "run_times": {"this_property": ["r²SCAN DFPT Γ-point phonons, permittivity and Born charges with their ground state (24 atoms, 45 k-points, further k-points of its own for the field's response): 96 s on 16 vCPUs (AMD EPYC).", "r²SCAN DFPT Raman tensors and χ⁽²⁾ with their ground state (24 atoms, 36 k-points, further k-points of its own for the field's response): 5.3 min on 16 vCPUs (Intel Xeon).", "Together these used 1.8 vCPU-hours."]}}